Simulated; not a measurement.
{"formula": "Ta6NiRu", "space_group": "Pm-3", "property": "plasma frequency and Fermi velocity", "method": {"name": "r²SCAN", "program": "The DFT code and BoltzTraP2 26.3.1", "known_error": "In our tests on 28 metals, its plasma frequencies missed the measured ones by 13% in the median and were mostly too high, most of all in the magnets Fe and FeSn, at 1.7 and 2.6 times the measured."}, "notes": ["BoltzTraP2 interpolated the bands from 589 irreducible k-points. The sums over the Fermi surface are at 300 K, without spin–orbit coupling. The plasma frequency is Drude's, unscreened. All electrons are taken to have one mean free path λ, which isn't calculated. Correlations that make electrons heavier are left out."], "values": {"plasma_frequency_eV": 3.45, "rms_fermi_velocity_1e5_m_per_s": 3.52, "resistivity_times_mean_free_path_1e-16_ohm_m2": 15.8}, "structure": {"cell": {"a": 5.102}, "sites": [["Ta", "6f", 0.2505, 0, 0.5], ["Ni", "1a", 0, 0, 0], ["Ru", "1b", 0.5, 0.5, 0.5]], "relaxed_in": "r²SCAN", "starting_structure": "a guess, made by putting other elements into a structure that a learned potential had relaxed, and scaling its cell"}, "ground_state": {"method": "r²SCAN", "program": "dft", "energy_above_hull_meV_per_atom": 72, "magnetic_order": "none"}, "notes_on_the_results": {"notes": ["On their own k-mesh, these sums have 0.61 states per eV and atom at the Fermi level."]}, "run_times": {"this_property": ["r²SCAN single point with band energies, 2 runs (8 atoms, 432 k-points): 11 s (bands at 45 k-points) and 12 s (bands at 90 k-points) on 4 vCPUs.", "r²SCAN single point with band energies, 5 runs (8 atoms, 432 k-points): from 10 s (bands at 238 k-points) to 14 s (bands at 320 k-points) on 16 vCPUs (AMD EPYC), summing to 60 s.", "BoltzTraP2, band interpolation and Boltzmann transport, 4 runs (8 atoms): from 3 s (5 bands, 45 irreducible k-points) to 6 s (7 bands, 589 irreducible k-points) on 4 vCPUs (Intel Xeon), summing to 16 s.", "Together these used 19 vCPU-minutes."]}}